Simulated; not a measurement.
{"series": "Interstitials diffusing along the Σ3 (112)[1-10] symmetric tilt boundary of CoSi2 (fluorite)", "what_changes": "the moving element", "about": "These values are gathered from the members' own records, and the series may have further members that aren't given here. A pair of members is compared in the methods that have both. The methods disagree on it if two put it in opposite orders, each by more than any stated margin, and it's otherwise too close to tell if one is within that margin. Signs are counted likewise. A percentage is null where the mean size is within the margin. Agreement between methods doesn't show that they're right.", "quantities": [{"quantity": "migration barrier in the easiest direction, in eV", "methods_and_checks": ["r²SCAN forms and saddles in the DFT code, from a learned potential's search, with the other methods as single points on those structures, scaled to their own lattices. They're at 0 K, with one defect in a small periodic cell. Each migration barrier counts from the lowest state in its own cell, so a boundary that binds the mover can have a higher one than the crystal and still carry more. A migration barrier leaves out the cost of forming the defect. Antisites weren't sought beside a guest, while one of the host's own defects stands for any small group that was found with that atom less or more. Too few measurements could be compared to pass or fail our migration barriers in conducting compounds. The mean error of r²SCAN was 1.56 eV for 3 loosely measured activation energies of guests in films of TiN (205% of their size, with all of ours too high). Such measurements disagree widely, and a film may have open gaps between its grains. "], "members": [{"member": "H as an interstitial", "r²SCAN": 0.34, "PBEsol": 0.4, "RPBE": 0.36}, {"member": "B as an interstitial", "note": "At the boundary its lowest form is B on Co and what that has displaced, which in r²SCAN is 0.55 eV under the lowest listed one with no antisite. In the perfect crystal its lowest form is B on Co and what that has displaced, which in r²SCAN is 1.61 eV under the lowest listed one with no antisite. For B as an interstitial, at the boundary: its lowest form has an atom on another element's site, and might come apart. Such forms weren't sought systematically, so other cells may have one that was missed. In r²SCAN, at the relaxations' settings, it lies 0.53 eV under the lowest relaxed form with none, from which its barriers would be that much lower. Its routes don't pass that form, so its barriers assume equilibrium between the forms, and leaving it may take more. For B as an interstitial, at the boundary: its route along [1-10] passes a form with an atom on another element's site, and such routes weren't sought systematically. For B as an interstitial, at the boundary: its lowest form also has Co of the clean cell over 0.7 Å from any site, as when the guest pushes an atom aside or takes its place.", "r²SCAN": 1.44, "PBEsol": 1.4, "RPBE": 1.17}, {"member": "C as an interstitial", "note": "In the perfect crystal its lowest form is C on Co and what that has displaced, which in r²SCAN is 0.90 eV under the lowest listed one with no antisite. For C as an interstitial, at the boundary: its lowest form also has Co of the clean cell over 0.7 Å from any site, as when the guest pushes an atom aside or takes its place.", "r²SCAN": 1.12, "PBEsol": 1.08, "RPBE": 0.95}, {"member": "O as an interstitial", "r²SCAN": 0.7, "PBEsol": 0.73, "RPBE": 0.68}, {"member": "F as an interstitial", "r²SCAN": 1.0, "PBEsol": 1.17, "RPBE": 0.95}, {"member": "the Si interstitial", "note": "At the boundary its lowest form is Si on Co and what that has displaced, which in r²SCAN is 0.31 eV under the lowest listed one with no antisite. In the perfect crystal its lowest form is Si on Co and what that has displaced, which in r²SCAN is 0.97 eV under the lowest listed one with no antisite. For the Si interstitial, at the boundary: its lowest form has an atom on another element's site, and might come apart.", "r²SCAN": 0.69, "PBEsol": 0.44, "RPBE": 0.48}, {"member": "the Co interstitial", "note": "For the Co interstitial, at the boundary: the final single point at its highest point along [1-10] is magnetic, which lowers it by 0.07 eV in r²SCAN, and it wasn't relaxed in that state.", "r²SCAN": 1.83, "PBEsol": 1.72, "RPBE": 1.63}], "agreement": {"margin": 0.05, "all methods": {"on_each_member's_sign": {"agree": 7, "disagree": 0}, "on_each_pair's_order": {"agree": 18, "disagree": 1, "too_close_to_tell": 2}}, "PBEsol against r²SCAN": {"on_each_member's_sign": {"agree": 7, "disagree": 0}, "on_each_pair's_order": {"agree": 18, "disagree": 1, "too_close_to_tell": 2}, "mean_difference": -0.0257, "mean_absolute_difference_as_percent_of_the_mean_size": 9.8, "mean_absolute_difference_in_changes_between_members_as_percent_of_their_mean_size": 26.1}, "RPBE against r²SCAN": {"on_each_member's_sign": {"agree": 7, "disagree": 0}, "on_each_pair's_order": {"agree": 19, "disagree": 0, "too_close_to_tell": 2}, "mean_difference": -0.129, "mean_absolute_difference_as_percent_of_the_mean_size": 13.2, "mean_absolute_difference_in_changes_between_members_as_percent_of_their_mean_size": 21.9}}}, {"quantity": "segregation energy of the lowest state, in eV (negative where it's bound)", "methods_and_checks": [{"for": ["H as an interstitial", "B as an interstitial", "C as an interstitial", "O as an interstitial", "the Co interstitial"], "about": "r²SCAN forms and saddles in the DFT code, from a learned potential's search, with the other methods as single points on those structures, scaled to their own lattices. They're at 0 K, with one defect in a small periodic cell. Each migration barrier counts from the lowest state in its own cell, so a boundary that binds the mover can have a higher one than the crystal and still carry more. A migration barrier leaves out the cost of forming the defect. Antisites weren't sought beside a guest, while one of the host's own defects stands for any small group that was found with that atom less or more. Too few measurements could be compared to pass or fail our migration barriers in conducting compounds. The mean error of r²SCAN was 1.56 eV for 3 loosely measured activation energies of guests in films of TiN (205% of their size, with all of ours too high). Such measurements disagree widely, and a film may have open gaps between its grains. "}, {"for": ["F as an interstitial", "the Si interstitial"], "about": "r²SCAN forms and saddles in the DFT code, from a learned potential's search, with the other methods as single points on those structures, scaled to their own lattices. They're at 0 K, with one defect in a small periodic cell. Each migration barrier counts from the lowest state in its own cell, so a boundary that binds the mover can have a higher one than the crystal and still carry more. A migration barrier leaves out the cost of forming the defect. Antisites weren't sought beside a guest, while one of the host's own defects stands for any small group that was found with that atom less or more. Too few measurements could be compared to pass or fail our migration barriers in conducting compounds. The mean error of r²SCAN was 1.56 eV for 3 loosely measured activation energies of guests in films of TiN (205% of their size, with all of ours too high). Such measurements disagree widely, and a film may have open gaps between its grains. The perfect crystal's energy, from which a segregation energy counts, is corrected to a cell of 324 sites, by r²SCAN's change there, in every method. "}], "members": [{"member": "H as an interstitial", "r²SCAN": -0.46, "PBEsol": -0.44, "RPBE": -0.43}, {"member": "B as an interstitial", "note": "At the boundary its lowest form is B on Co and what that has displaced, which in r²SCAN is 0.55 eV under the lowest listed one with no antisite. In the perfect crystal its lowest form is B on Co and what that has displaced, which in r²SCAN is 1.61 eV under the lowest listed one with no antisite. For B as an interstitial, at the boundary: its lowest form has an atom on another element's site, and might come apart. Such forms weren't sought systematically, so other cells may have one that was missed. In r²SCAN, at the relaxations' settings, it lies 0.53 eV under the lowest relaxed form with none, from which its barriers would be that much lower. Its routes don't pass that form, so its barriers assume equilibrium between the forms, and leaving it may take more. For B as an interstitial, at the boundary: its route along [1-10] passes a form with an atom on another element's site, and such routes weren't sought systematically. For B as an interstitial, at the boundary: its lowest form also has Co of the clean cell over 0.7 Å from any site, as when the guest pushes an atom aside or takes its place. For B as an interstitial, in the perfect crystal: its lowest form has an atom on another element's site, and might come apart. Such forms weren't sought systematically, so other cells may have one that was missed. In r²SCAN, at the relaxations' settings, it lies 1.57 eV under the lowest relaxed form with none, from which its barriers would be that much lower. Its routes don't pass that form, so its barriers assume equilibrium between the forms, and leaving it may take more. For B as an interstitial, in the perfect crystal: its route in any direction passes a form with an atom on another element's site, and such routes weren't sought systematically. For B as an interstitial, in the perfect crystal: its lowest form also has Co of the clean cell over 0.7 Å from any site, as when the guest pushes an atom aside or takes its place. ", "r²SCAN": -0.21, "PBEsol": -0.29, "RPBE": -0.21}, {"member": "C as an interstitial", "note": "In the perfect crystal its lowest form is C on Co and what that has displaced, which in r²SCAN is 0.90 eV under the lowest listed one with no antisite. For C as an interstitial, at the boundary: its lowest form also has Co of the clean cell over 0.7 Å from any site, as when the guest pushes an atom aside or takes its place. For C as an interstitial, in the perfect crystal: its lowest form has an atom on another element's site, and might come apart. Such forms weren't sought systematically, so other cells may have one that was missed. In r²SCAN, at the relaxations' settings, it lies 0.82 eV under the lowest relaxed form with none, from which its barriers would be that much lower. Its routes don't pass that form, so its barriers assume equilibrium between the forms, and leaving it may take more. For C as an interstitial, in the perfect crystal: its lowest form also has Co of the clean cell over 0.7 Å from any site, as when the guest pushes an atom aside or takes its place. ", "r²SCAN": -0.71, "PBEsol": -0.62, "RPBE": -0.75}, {"member": "O as an interstitial", "r²SCAN": -1.28, "PBEsol": -1.47, "RPBE": -1.29}, {"member": "F as an interstitial", "note": "For F as an interstitial, in the perfect crystal: its lowest form also has Co of the clean cell over 0.7 Å from any site, as when the guest pushes an atom aside or takes its place. Its routes don't pass that form, so its barriers assume equilibrium between the forms, and leaving it may take more.", "r²SCAN": -1.34, "PBEsol": -1.44, "RPBE": -1.31}, {"member": "the Si interstitial", "note": "At the boundary its lowest form is Si on Co and what that has displaced, which in r²SCAN is 0.31 eV under the lowest listed one with no antisite. In the perfect crystal its lowest form is Si on Co and what that has displaced, which in r²SCAN is 0.97 eV under the lowest listed one with no antisite. For the Si interstitial, at the boundary: its lowest form has an atom on another element's site, and might come apart. For the Si interstitial, in the perfect crystal: its lowest form has an atom on another element's site, and might come apart.", "r²SCAN": 0.1, "PBEsol": -0.09, "RPBE": -0.02}, {"member": "the Co interstitial", "note": "For the Co interstitial, at the boundary: the final single point at its highest point along [1-10] is magnetic, which lowers it by 0.07 eV in r²SCAN, and it wasn't relaxed in that state. ", "r²SCAN": -0.27, "PBEsol": -0.35, "RPBE": -0.3}], "agreement": {"margin": 0.05, "all methods": {"on_each_member's_sign": {"agree": 6, "disagree": 1}, "on_each_pair's_order": {"agree": 20, "disagree": 0, "too_close_to_tell": 1}}, "PBEsol against r²SCAN": {"on_each_member's_sign": {"agree": 6, "disagree": 1}, "on_each_pair's_order": {"agree": 20, "disagree": 0, "too_close_to_tell": 1}, "mean_difference": -0.0757, "mean_absolute_difference_as_percent_of_the_mean_size": 17.2, "mean_absolute_difference_in_changes_between_members_as_percent_of_their_mean_size": 18.6}, "RPBE against r²SCAN": {"on_each_member's_sign": {"agree": 6, "disagree": 0, "too_close_to_tell": 1}, "on_each_pair's_order": {"agree": 20, "disagree": 0, "too_close_to_tell": 1}, "mean_difference": -0.02, "mean_absolute_difference_as_percent_of_the_mean_size": 5.9, "mean_absolute_difference_in_changes_between_members_as_percent_of_their_mean_size": 9.0}}}, {"quantity": "migration barrier in the easiest direction less the perfect crystal's, in eV", "methods_and_checks": ["r²SCAN forms and saddles in the DFT code, from a learned potential's search, with the other methods as single points on those structures, scaled to their own lattices. They're at 0 K, with one defect in a small periodic cell. Each migration barrier counts from the lowest state in its own cell, so a boundary that binds the mover can have a higher one than the crystal and still carry more. A migration barrier leaves out the cost of forming the defect. Antisites weren't sought beside a guest, while one of the host's own defects stands for any small group that was found with that atom less or more. Too few measurements could be compared to pass or fail our migration barriers in conducting compounds. The mean error of r²SCAN was 1.56 eV for 3 loosely measured activation energies of guests in films of TiN (205% of their size, with all of ours too high). Such measurements disagree widely, and a film may have open gaps between its grains. "], "members": [{"member": "H as an interstitial", "r²SCAN": 0.13, "PBEsol": 0.1, "RPBE": 0.15}, {"member": "B as an interstitial", "note": "At the boundary its lowest form is B on Co and what that has displaced, which in r²SCAN is 0.55 eV under the lowest listed one with no antisite. In the perfect crystal its lowest form is B on Co and what that has displaced, which in r²SCAN is 1.61 eV under the lowest listed one with no antisite. For B as an interstitial, at the boundary: its lowest form has an atom on another element's site, and might come apart. Such forms weren't sought systematically, so other cells may have one that was missed. In r²SCAN, at the relaxations' settings, it lies 0.53 eV under the lowest relaxed form with none, from which its barriers would be that much lower. Its routes don't pass that form, so its barriers assume equilibrium between the forms, and leaving it may take more. For B as an interstitial, at the boundary: its route along [1-10] passes a form with an atom on another element's site, and such routes weren't sought systematically. For B as an interstitial, at the boundary: its lowest form also has Co of the clean cell over 0.7 Å from any site, as when the guest pushes an atom aside or takes its place. For B as an interstitial, in the perfect crystal: its lowest form has an atom on another element's site, and might come apart. Such forms weren't sought systematically, so other cells may have one that was missed. In r²SCAN, at the relaxations' settings, it lies 1.57 eV under the lowest relaxed form with none, from which its barriers would be that much lower. Its routes don't pass that form, so its barriers assume equilibrium between the forms, and leaving it may take more. For B as an interstitial, in the perfect crystal: its route in any direction passes a form with an atom on another element's site, and such routes weren't sought systematically. For B as an interstitial, in the perfect crystal: its lowest form also has Co of the clean cell over 0.7 Å from any site, as when the guest pushes an atom aside or takes its place. ", "r²SCAN": -0.97, "PBEsol": -0.99, "RPBE": -0.92}, {"member": "C as an interstitial", "note": "In the perfect crystal its lowest form is C on Co and what that has displaced, which in r²SCAN is 0.90 eV under the lowest listed one with no antisite. For C as an interstitial, at the boundary: its lowest form also has Co of the clean cell over 0.7 Å from any site, as when the guest pushes an atom aside or takes its place. For C as an interstitial, in the perfect crystal: its lowest form has an atom on another element's site, and might come apart. Such forms weren't sought systematically, so other cells may have one that was missed. In r²SCAN, at the relaxations' settings, it lies 0.82 eV under the lowest relaxed form with none, from which its barriers would be that much lower. Its routes don't pass that form, so its barriers assume equilibrium between the forms, and leaving it may take more. For C as an interstitial, in the perfect crystal: its lowest form also has Co of the clean cell over 0.7 Å from any site, as when the guest pushes an atom aside or takes its place. ", "r²SCAN": -0.4, "PBEsol": -0.46, "RPBE": -0.23}, {"member": "O as an interstitial", "r²SCAN": -0.45, "PBEsol": -0.16, "RPBE": -0.2}, {"member": "F as an interstitial", "note": "For F as an interstitial, in the perfect crystal: its lowest form also has Co of the clean cell over 0.7 Å from any site, as when the guest pushes an atom aside or takes its place. Its routes don't pass that form, so its barriers assume equilibrium between the forms, and leaving it may take more.", "r²SCAN": -0.57, "PBEsol": -0.3, "RPBE": -0.41}, {"member": "the Si interstitial", "note": "At the boundary its lowest form is Si on Co and what that has displaced, which in r²SCAN is 0.31 eV under the lowest listed one with no antisite. In the perfect crystal its lowest form is Si on Co and what that has displaced, which in r²SCAN is 0.97 eV under the lowest listed one with no antisite. For the Si interstitial, at the boundary: its lowest form has an atom on another element's site, and might come apart. For the Si interstitial, in the perfect crystal: its lowest form has an atom on another element's site, and might come apart.", "r²SCAN": -2.34, "PBEsol": -2.34, "RPBE": -2.14}, {"member": "the Co interstitial", "note": "For the Co interstitial, at the boundary: the final single point at its highest point along [1-10] is magnetic, which lowers it by 0.07 eV in r²SCAN, and it wasn't relaxed in that state. ", "r²SCAN": -0.86, "PBEsol": -0.87, "RPBE": -0.7}], "agreement": {"margin": 0.05, "all methods": {"on_each_member's_sign": {"agree": 7, "disagree": 0}, "on_each_pair's_order": {"agree": 19, "disagree": 1, "too_close_to_tell": 1}}, "PBEsol against r²SCAN": {"on_each_member's_sign": {"agree": 7, "disagree": 0}, "on_each_pair's_order": {"agree": 19, "disagree": 1, "too_close_to_tell": 1}, "mean_difference": 0.0629, "mean_absolute_difference_as_percent_of_the_mean_size": 11.9, "mean_absolute_difference_in_changes_between_members_as_percent_of_their_mean_size": 18.6}, "RPBE against r²SCAN": {"on_each_member's_sign": {"agree": 7, "disagree": 0}, "on_each_pair's_order": {"agree": 20, "disagree": 0, "too_close_to_tell": 1}, "mean_difference": 0.144, "mean_absolute_difference_as_percent_of_the_mean_size": 17.7, "mean_absolute_difference_in_changes_between_members_as_percent_of_their_mean_size": 11.2}}}, {"quantity": "activation energy of that mover's dilute flux in the easiest direction less the perfect crystal's, in eV (with the segregation energy counted)", "methods_and_checks": [{"for": ["H as an interstitial", "B as an interstitial", "C as an interstitial", "O as an interstitial", "the Co interstitial"], "about": "r²SCAN forms and saddles in the DFT code, from a learned potential's search, with the other methods as single points on those structures, scaled to their own lattices. They're at 0 K, with one defect in a small periodic cell. Each migration barrier counts from the lowest state in its own cell, so a boundary that binds the mover can have a higher one than the crystal and still carry more. A migration barrier leaves out the cost of forming the defect. Antisites weren't sought beside a guest, while one of the host's own defects stands for any small group that was found with that atom less or more. Too few measurements could be compared to pass or fail our migration barriers in conducting compounds. The mean error of r²SCAN was 1.56 eV for 3 loosely measured activation energies of guests in films of TiN (205% of their size, with all of ours too high). Such measurements disagree widely, and a film may have open gaps between its grains. "}, {"for": ["F as an interstitial", "the Si interstitial"], "about": "r²SCAN forms and saddles in the DFT code, from a learned potential's search, with the other methods as single points on those structures, scaled to their own lattices. They're at 0 K, with one defect in a small periodic cell. Each migration barrier counts from the lowest state in its own cell, so a boundary that binds the mover can have a higher one than the crystal and still carry more. A migration barrier leaves out the cost of forming the defect. Antisites weren't sought beside a guest, while one of the host's own defects stands for any small group that was found with that atom less or more. Too few measurements could be compared to pass or fail our migration barriers in conducting compounds. The mean error of r²SCAN was 1.56 eV for 3 loosely measured activation energies of guests in films of TiN (205% of their size, with all of ours too high). Such measurements disagree widely, and a film may have open gaps between its grains. The perfect crystal's energy, from which a segregation energy counts, is corrected to a cell of 324 sites, by r²SCAN's change there, in every method. "}], "members": [{"member": "H as an interstitial", "r²SCAN": -0.33, "PBEsol": -0.34, "RPBE": -0.29}, {"member": "B as an interstitial", "note": "At the boundary its lowest form is B on Co and what that has displaced, which in r²SCAN is 0.55 eV under the lowest listed one with no antisite. In the perfect crystal its lowest form is B on Co and what that has displaced, which in r²SCAN is 1.61 eV under the lowest listed one with no antisite. For B as an interstitial, at the boundary: its lowest form has an atom on another element's site, and might come apart. Such forms weren't sought systematically, so other cells may have one that was missed. In r²SCAN, at the relaxations' settings, it lies 0.53 eV under the lowest relaxed form with none, from which its barriers would be that much lower. Its routes don't pass that form, so its barriers assume equilibrium between the forms, and leaving it may take more. For B as an interstitial, at the boundary: its route along [1-10] passes a form with an atom on another element's site, and such routes weren't sought systematically. For B as an interstitial, at the boundary: its lowest form also has Co of the clean cell over 0.7 Å from any site, as when the guest pushes an atom aside or takes its place. For B as an interstitial, in the perfect crystal: its lowest form has an atom on another element's site, and might come apart. Such forms weren't sought systematically, so other cells may have one that was missed. In r²SCAN, at the relaxations' settings, it lies 1.57 eV under the lowest relaxed form with none, from which its barriers would be that much lower. Its routes don't pass that form, so its barriers assume equilibrium between the forms, and leaving it may take more. For B as an interstitial, in the perfect crystal: its route in any direction passes a form with an atom on another element's site, and such routes weren't sought systematically. For B as an interstitial, in the perfect crystal: its lowest form also has Co of the clean cell over 0.7 Å from any site, as when the guest pushes an atom aside or takes its place. ", "r²SCAN": -1.19, "PBEsol": -1.29, "RPBE": -1.13}, {"member": "C as an interstitial", "note": "In the perfect crystal its lowest form is C on Co and what that has displaced, which in r²SCAN is 0.90 eV under the lowest listed one with no antisite. For C as an interstitial, at the boundary: its lowest form also has Co of the clean cell over 0.7 Å from any site, as when the guest pushes an atom aside or takes its place. For C as an interstitial, in the perfect crystal: its lowest form has an atom on another element's site, and might come apart. Such forms weren't sought systematically, so other cells may have one that was missed. In r²SCAN, at the relaxations' settings, it lies 0.82 eV under the lowest relaxed form with none, from which its barriers would be that much lower. Its routes don't pass that form, so its barriers assume equilibrium between the forms, and leaving it may take more. For C as an interstitial, in the perfect crystal: its lowest form also has Co of the clean cell over 0.7 Å from any site, as when the guest pushes an atom aside or takes its place. ", "r²SCAN": -1.11, "PBEsol": -1.08, "RPBE": -0.98}, {"member": "O as an interstitial", "r²SCAN": -1.73, "PBEsol": -1.63, "RPBE": -1.5}, {"member": "F as an interstitial", "note": "For F as an interstitial, in the perfect crystal: its lowest form also has Co of the clean cell over 0.7 Å from any site, as when the guest pushes an atom aside or takes its place. Its routes don't pass that form, so its barriers assume equilibrium between the forms, and leaving it may take more.", "r²SCAN": -1.92, "PBEsol": -1.74, "RPBE": -1.72}, {"member": "the Si interstitial", "note": "At the boundary its lowest form is Si on Co and what that has displaced, which in r²SCAN is 0.31 eV under the lowest listed one with no antisite. In the perfect crystal its lowest form is Si on Co and what that has displaced, which in r²SCAN is 0.97 eV under the lowest listed one with no antisite. For the Si interstitial, at the boundary: its lowest form has an atom on another element's site, and might come apart. For the Si interstitial, in the perfect crystal: its lowest form has an atom on another element's site, and might come apart.", "r²SCAN": -2.25, "PBEsol": -2.43, "RPBE": -2.16}, {"member": "the Co interstitial", "note": "For the Co interstitial, at the boundary: the final single point at its highest point along [1-10] is magnetic, which lowers it by 0.07 eV in r²SCAN, and it wasn't relaxed in that state. ", "r²SCAN": -1.13, "PBEsol": -1.22, "RPBE": -1.0}], "agreement": {"margin": 0.05, "all methods": {"on_each_member's_sign": {"agree": 7, "disagree": 0}, "on_each_pair's_order": {"agree": 20, "disagree": 0, "too_close_to_tell": 1}}, "PBEsol against r²SCAN": {"on_each_member's_sign": {"agree": 7, "disagree": 0}, "on_each_pair's_order": {"agree": 20, "disagree": 0, "too_close_to_tell": 1}, "mean_difference": -0.01, "mean_absolute_difference_as_percent_of_the_mean_size": 7.1, "mean_absolute_difference_in_changes_between_members_as_percent_of_their_mean_size": 20.1}, "RPBE against r²SCAN": {"on_each_member's_sign": {"agree": 7, "disagree": 0}, "on_each_pair's_order": {"agree": 20, "disagree": 0, "too_close_to_tell": 1}, "mean_difference": 0.126, "mean_absolute_difference_as_percent_of_the_mean_size": 9.1, "mean_absolute_difference_in_changes_between_members_as_percent_of_their_mean_size": 11.2}}}]}